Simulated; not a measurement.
{"subject": "Segregation of Nb to the (11-23)[1-100] symmetric tilt boundary of Ru (hcp)", "series": ["Guests at the (11-23)[1-100] symmetric tilt boundary of Ru (hcp), in which the guest changes", "Nb at the grain boundaries of Ru (hcp), in which the boundary changes", "Nb at the (11-23)[1-100] symmetric tilt boundary of hcp metals, in which the host changes"], "method": "Plane-wave PAW r²SCAN, at a cutoff of 450 eV, with no spin–orbit coupling, zero-point energy or entropy. The periodic cell has 156 sites and one guest for every 0.83 nm² of the boundary, 9.2 Å from its images. Its size is fixed, and its second boundary, whose atoms are held, is 13.0 Å away. The learned potential PET-MAD proposed forms at the boundary from 23 starts. r²SCAN relaxed 7 of those forms, mostly the likeliest to be lowest. The perfect crystal, in a cell of 96 sites, was searched likewise. The starts had the guest both on sites and in holes, and an atom that it replaces goes to the perfect crystal. A guest beside a vacancy wasn't tried, and a large one may lie lower there. Relaxations ran to 0.015 eV/Å, looser than the program's default, on 4 k-points with a Gaussian smearing of 0.25 eV. Each energy is a single point on 25 k-points, at a smearing of 0.15 eV, with a search for lower electronic states, extrapolated to no smearing. In those the program solves a few k-points and interpolates to the rest, which isn't its default, and the search's trials take a coarser mesh. The other cells' meshes are about as dense. The other methods are such single points on r²SCAN's lowest structures, scaled to their own volume of Ru: PBEsol (360 eV, lengths × 0.9954) and RPBE (360 eV, lengths × 1.0116). Neighbours are an element's atoms up to 1.25 times as far as its nearest. A segregation energy is a form's energy less that of the guest's lowest form in the perfect crystal, so a negative one means that the boundary binds it. Whether the guest would dissolve or precipitate isn't tested.", "known_errors": "In our tests on 14 cases in metals, twice the area moved the lowest segregation energy by 0.04 eV on average (6% of the mean size, and at most 0.20 eV), and the change in the work of separation by 0.05 eV on average (5% of the mean size, and at most 0.39 eV). Harder searches on other potentials found a form over 0.05 eV lower, in the bulk or at the boundary, in none of 40 random cases, and on the faces in 1 of 40.", "lab_check": "This sort missed its lab check, of segregation energies in metals. Differences between guests' enthalpies in one metal were off by 0.43 eV, or 139% of their measured size. The median of three of our higher-energy boundaries stood for a polycrystal. Ours is the lowest site's energy at 0 K, while a measurement is made hot, and averages over many sites.", "clean_boundary": {"method": "r²SCAN", "crystal": "hcp", "disorientation_deg": 87.18, "energy_J_m2": 1.886, "excess_volume_A": 0.29, "work_of_separation_J_m2": 5.13, "roomiest_hole_radius_A": 2.09, "roomiest_hole_radius_in_the_bulk_A": 1.89, "repeat_in_coincidence_cells": 1, "found_by": "A search of 1,621 trials on interatomic potentials, ranked by the learned PET-MAD, varied the grains' slide, the boundary's number of atoms and its repeat, at the crystal's composition. r²SCAN relaxed the lowest candidates, and this is the lowest of those that ended soundly, or the simplest that ties with it."}, "in_the_perfect_crystal": [{"form": "in place of Ru", "r²SCAN": {"site_without_the_guest": {"neighbours": "12 Ru at a mean 2.67 Å", "Voronoi_volume_A3": 13.5}, "guest_to_neighbours_A": {"Ru": [2.67, 2.67, 2.67, 2.67, 2.68, 2.68, 2.74, 2.74, 2.74, 2.74, 2.74, 2.74]}, "guest_Voronoi_volume_A3": 14.0, "largest_move_of_the_host_A": 0.04, "guest_Bader_charge_e": 1.32}}], "at_the_boundary": [{"form": "in place of Ru, on the plane (the roomiest site)", "such_places_per_nm2": 3.63, "r²SCAN": {"site_without_the_guest": {"neighbours": "12 Ru at a mean 2.77 Å", "Voronoi_volume_A3": 15.4}, "guest_to_neighbours_A": {"Ru": [2.69, 2.7, 2.7, 2.7, 2.76, 2.76, 2.84, 2.84, 2.91, 2.92, 2.92, 2.92]}, "guest_Voronoi_volume_A3": 15.9, "largest_move_of_the_host_A": 0.08, "guest_Bader_charge_e": 1.33, "segregation_energy_eV": -0.9}}, {"form": "in place of Ru, 0.6 Å from the plane", "such_places_per_nm2": 7.26, "r²SCAN": {"site_without_the_guest": {"neighbours": "10 Ru at a mean 2.67 Å", "Voronoi_volume_A3": 14.6}, "guest_to_neighbours_A": {"Ru": [2.54, 2.56, 2.57, 2.66, 2.74, 2.76, 2.8, 2.8, 2.9, 2.99, 3.15, 3.16]}, "guest_Voronoi_volume_A3": 15.3, "largest_move_of_the_host_A": 0.17, "guest_Bader_charge_e": 1.29, "segregation_energy_eV": -0.63}}, {"form": "in place of Ru, 1.2 Å from the plane", "such_places_per_nm2": 7.26, "r²SCAN": {"site_without_the_guest": {"neighbours": "10 Ru at a mean 2.65 Å", "Voronoi_volume_A3": 14.2}, "guest_to_neighbours_A": {"Ru": [2.45, 2.61, 2.62, 2.67, 2.69, 2.7, 2.71, 2.76, 2.8, 2.95]}, "guest_Voronoi_volume_A3": 15.0, "largest_move_of_the_host_A": 0.11, "guest_Bader_charge_e": 1.27, "segregation_energy_eV": -0.4}}, {"form": "in place of Ru, 1.7 Å from the plane", "such_places_per_nm2": 7.26, "r²SCAN": {"site_without_the_guest": {"neighbours": "11 Ru at a mean 2.66 Å", "Voronoi_volume_A3": 13.8}, "guest_to_neighbours_A": {"Ru": [2.53, 2.63, 2.64, 2.68, 2.68, 2.69, 2.71, 2.71, 2.72, 2.8, 2.96]}, "guest_Voronoi_volume_A3": 14.6, "largest_move_of_the_host_A": 0.15, "guest_Bader_charge_e": 1.3, "segregation_energy_eV": -0.35}}, {"form": "in place of Ru, 2.0 Å from the plane", "such_places_per_nm2": 7.26, "r²SCAN": {"site_without_the_guest": {"neighbours": "11 Ru at a mean 2.68 Å", "Voronoi_volume_A3": 14.2}, "guest_to_neighbours_A": {"Ru": [2.5, 2.58, 2.69, 2.7, 2.76, 2.76, 2.78, 2.79, 2.79, 2.8, 2.86]}, "guest_Voronoi_volume_A3": 14.9, "largest_move_of_the_host_A": 0.1, "guest_Bader_charge_e": 1.28, "segregation_energy_eV": -0.18}}, {"form": "in place of Ru, 2.6 Å from the plane", "such_places_per_nm2": 7.26, "r²SCAN": {"site_without_the_guest": {"neighbours": "12 Ru at a mean 2.68 Å", "Voronoi_volume_A3": 13.6}, "guest_to_neighbours_A": {"Ru": [2.6, 2.67, 2.67, 2.68, 2.7, 2.71, 2.73, 2.76, 2.77, 2.78, 2.79, 2.83]}, "guest_Voronoi_volume_A3": 14.3, "largest_move_of_the_host_A": 0.09, "guest_Bader_charge_e": 1.3, "segregation_energy_eV": -0.13}}, {"form": "in place of Ru, 3.6 Å from the plane (the tightest site)", "such_places_per_nm2": 7.26, "r²SCAN": {"site_without_the_guest": {"neighbours": "12 Ru at a mean 2.67 Å", "Voronoi_volume_A3": 13.4}, "guest_to_neighbours_A": {"Ru": [2.64, 2.65, 2.67, 2.67, 2.69, 2.7, 2.7, 2.71, 2.72, 2.73, 2.76, 2.76]}, "guest_Voronoi_volume_A3": 13.9, "largest_move_of_the_host_A": 0.08, "guest_Bader_charge_e": 1.31, "segregation_energy_eV": -0.04}}], "lowest_form": {"segregation_energy_eV": {"r²SCAN": -0.9, "PBEsol": -0.95, "RPBE": -0.82}, "agreement": "The methods agree on the sign. In r²SCAN, PBEsol and RPBE the boundary binds the guest. They span 0.13 eV, or 14% of the largest."}, "cohesion": {"method": "The cell is parted at the weakest cut that was found for the clean boundary (others may be as weak) by 13 Å of vacuum, with a dipole correction, and relaxed. The change in the work of separation is the guest's energy on the faces less that in its lowest form at the boundary (Rice and Wang's measure), so a positive one strengthens it and a negative one embrittles it. This is ideal brittle parting, with no plasticity, and it matters only as far as the guest gathers there. r²SCAN relaxed 6 of the potential's forms on the faces.", "lab_check": "This sort passed its lab check, of the sign of a guest's effect on cohesion in metals. Most of those measurements are loose, and the size of the change is unchecked.", "doubts": ["Some of these results are doubtful; see the notes after them."], "with_the_guest_in_its_lowest_form_on_or_just_under_either_face": {"form": "in place of Ru, 0.3 Å beneath the outermost plane of a face, though open to the vacuum", "r²SCAN": {"site_without_the_guest": {"neighbours": "7 Ru at a mean 2.61 Å"}, "guest_to_neighbours_A": {"Ru": [2.56, 2.62, 2.63, 2.64, 2.73, 2.74, 2.79]}, "largest_move_of_the_host_A": 0.05, "guest_Bader_charge_e": 1.11, "change_in_work_function_eV": -0.11, "segregation_energy_eV": -0.66}, "change_in_work_of_separation_eV_per_guest": {"r²SCAN": 0.24, "PBEsol": 0.19, "RPBE": 0.29}, "at_this_coverage": {"r²SCAN": {"J_m2": 0.05, "percent_of_the_clean_work": 0.9}}, "agreement": "The methods agree on the sign. In r²SCAN, PBEsol and RPBE it raises the work of separation of the boundary. They span 0.10 eV, or 34% of the largest."}, "with_the_guest_left_where_that_cut_finds_it": {"form": "in place of Ru, in the outermost plane of a face", "r²SCAN": {"site_without_the_guest": {"neighbours": "6 Ru at a mean 2.59 Å"}, "guest_to_neighbours_A": {"Ru": [2.5, 2.57, 2.58, 2.63, 2.7, 2.77]}, "largest_move_of_the_host_A": 0.07, "guest_Bader_charge_e": 1.02, "change_in_work_function_eV": -0.21, "segregation_energy_eV": -0.65}, "change_in_work_of_separation_eV_per_guest": {"r²SCAN": 0.26, "PBEsol": 0.2, "RPBE": 0.33}, "at_this_coverage": {"r²SCAN": {"J_m2": 0.05, "percent_of_the_clean_work": 1.0}}, "agreement": "The methods agree on the sign. In r²SCAN, PBEsol and RPBE it raises the work of this parting, which isn't the easiest. They span 0.13 eV, or 39% of the largest."}, "notes_on_the_results": {"doubts": ["In r²SCAN, on the faces, the cell without the guest is magnetic, which may be an artefact."]}}, "structure": {"about": "The lowest form at the boundary, relaxed in r²SCAN, in Å, from the guest outwards. The boundary is normal to z.", "cell": [[7.025, -5.884, 0.0], [7.025, 5.884, 0.0], [0.0, 0.0, 26.038]], "atoms": "Nb 0.00 0.00 0.00; Ru 2.24 -0.89 -1.20; Ru -2.24 -0.90 1.20; Ru -1.37 1.60 1.69; Ru 1.37 1.60 -1.69; Ru -0.19 -1.78 -2.10; Ru 0.19 -1.78 2.10; Ru -0.99 0.71 -2.56; Ru 0.99 0.71 2.57; Ru 1.13 2.62 0.59; Ru -1.13 2.62 -0.59; Ru 2.49 -0.91 1.22; Ru -2.50 -0.91 -1.22; Ru 1.20 -3.28 -0.58; Ru -1.20 -3.29 0.59; Ru -1.37 -0.26 3.59; Ru 1.37 -0.26 -3.59; Ru 3.30 1.59 1.68; Ru -3.30 1.59 -1.69; Ru 0.19 3.17 3.08; Ru -0.20 3.17 -3.08; Ru -3.55 2.58 0.60; Ru 3.55 2.58 -0.59; Ru -3.71 0.72 2.57; Ru 3.71 0.72 -2.57; Ru 2.16 -2.71 -3.09; Ru -2.16 -2.72 3.09; Ru 4.68 0.11 0.00; Ru -4.69 0.11 0.00; Ru -0.96 -4.29 -1.69; Ru 0.96 -4.30 1.69; Ru -0.97 -1.16 -4.57; Ru 0.97 -1.16 4.57; Ru -2.52 -2.71 -3.09; Ru 2.52 -2.71 3.09; Ru 3.32 -0.25 3.61; Ru -3.32 -0.25 -3.61; Ru -2.16 2.23 4.09; Ru 2.16 2.23 -4.09; Ru 0.11 5.00 1.21; Ru -0.11 5.01 -1.21; Ru 0.18 1.30 5.04; Ru -0.18 1.31 -5.04; Ru 4.51 -1.74 -2.07; Ru -4.51 -1.75 2.07; Ru 2.52 2.24 4.09; Ru -2.52 2.24 -4.09; Ru -0.17 -3.65 -4.09; Ru 0.17 -3.65 4.09; Ru 4.86 -1.75 2.04; Ru -4.86 -1.75 -2.04; Ru -3.72 -1.17 4.54; Ru 3.72 -1.17 -4.55; Ru 1.38 -2.11 -5.54; Ru -1.38 -2.12 5.54; Ru 5.66 0.71 2.56; Ru -5.66 0.71 -2.56; Ru -2.16 0.36 6.02; Ru 2.16 0.36 -6.02; Ru 2.52 0.36 6.03; Ru -2.52 0.37 -6.03; Ru -1.37 4.71 4.54; Ru 1.37 4.71 -4.54; Ru 0.96 3.77 5.53; Ru -0.96 3.77 -5.53; Ru -3.30 -2.11 -5.54; Ru 3.30 -2.12 5.54; Ru -4.50 1.30 5.05; Ru 4.49 1.30 -5.05; Ru 0.18 -0.56 7.01; Ru -0.17 -0.56 -7.01; Ru 6.06 -0.25 -3.61; Ru -6.06 -0.25 3.61; Ru 4.87 1.30 5.04; Ru -4.87 1.30 -5.04; Ru -1.37 2.84 6.51; Ru 1.37 2.84 -6.51; Ru -0.97 -3.04 -6.52; Ru 0.97 -3.04 6.52; Ru 0.96 1.92 7.50; Ru -0.96 1.92 -7.50; Ru 3.31 2.84 6.52; Ru -3.31 2.85 -6.52; Ru -0.18 -5.52 -6.02; Ru 0.18 -5.52 6.02; Ru -4.51 -0.56 7.00; Ru 4.51 -0.56 -7.00; Ru -2.16 -1.50 7.99; Ru 2.16 -1.50 -7.99; Ru -2.53 -1.50 -7.99; Ru 2.53 -1.50 7.99; Ru -4.86 -0.56 -7.01; Ru 4.86 -0.56 7.00; Ru -3.72 1.91 7.49; Ru 3.72 1.92 -7.50; Ru 1.38 -3.96 -7.49; Ru -1.38 -3.97 7.49; Ru -1.38 0.97 8.48; Ru 1.38 0.97 -8.48; Ru 0.18 4.38 7.99; Ru -0.18 4.39 -7.99; Ru -3.30 0.97 -8.48; Ru 3.31 0.97 8.48; Ru 0.17 -2.43 8.94; Ru -0.17 -2.43 -8.94; Ru 0.97 0.06 9.43; Ru -0.97 0.06 -9.43; Ru -2.17 3.45 8.94; Ru 2.17 3.45 -8.94; Ru -0.96 -4.91 -8.48; Ru 0.96 -4.91 8.48; Ru 2.51 3.45 8.94; Ru -2.51 3.45 -8.94; Ru -3.71 0.06 9.43; Ru 3.72 0.06 -9.43; Ru 0.18 2.51 9.94; Ru -0.18 2.51 -9.94; Ru -1.37 -0.91 10.46; Ru 1.38 -0.91 -10.46; Ru -2.16 -3.37 9.94; Ru 2.17 -3.37 -9.94; Ru -2.52 -3.37 -9.94; Ru 2.52 -3.37 9.94; Ru -5.65 0.06 -9.43; Ru 5.65 0.06 9.43; Ru -3.31 -0.91 -10.46; Ru 3.31 -0.91 10.46; Ru 2.18 1.55 -10.99; Ru -2.17 1.55 10.99; Ru -2.51 1.55 -10.99; Ru 2.51 1.55 10.99; Ru 0.95 -1.79 11.33; Ru -0.94 -1.79 -11.33; Ru 0.97 4.97 10.46; Ru -0.97 4.97 -10.46; Ru -0.17 -4.33 -10.99; Ru 0.17 -4.33 10.99; Ru 0.11 0.70 11.81; Ru -0.11 0.70 -11.81; Ru -3.73 -1.79 11.33; Ru 3.74 -1.79 -11.33; Ru -1.39 4.10 11.33; Ru 1.40 4.10 -11.33; Ru -4.57 0.70 11.81; Ru 4.58 0.70 -11.81; Ru -4.79 0.70 -11.81; Ru 4.80 0.70 11.81; Ru -1.21 -2.80 12.44; Ru 1.21 -2.80 -12.44; Ru 1.14 3.09 12.44; Ru -1.13 3.09 -12.44; Ru -3.47 -2.80 -12.44; Ru 3.48 -2.80 12.44; Ru -2.34 -0.32 13.02; Ru 2.34 -0.32 13.02; Ru 0.00 5.56 13.02"}, "run_times": ["relaxations with the learned potential PET-MAD, which propose the guest's sites, 3 runs (96 to 156 atoms): 123 to 315 s each on 16 vCPUs (AMD EPYC, Intel Xeon).", "r²SCAN relaxation, 13 runs (96 to 156 atoms): 79 to 667 s each on 8 vCPUs (AMD EPYC, AMD EPYC 9755, Intel Xeon).", "r²SCAN single point, with a search for lower electronic states, in the DFT code, 2 runs (96 atoms): 659 to 1,856 s each on 8 vCPUs (AMD EPYC, Intel Xeon).", "PBEsol stresses of the perfect crystal, for its lattice, in the DFT code (2 atoms): 13 s on 16 vCPUs (AMD EPYC).", "PBEsol single point, with a search for lower electronic states, in the DFT code, 2 runs (96 atoms): 295 to 976 s each on 8 vCPUs (AMD EPYC, Intel Xeon).", "RPBE stresses of the perfect crystal, for its lattice, in the DFT code (2 atoms): 13 s on 16 vCPUs (AMD EPYC).", "RPBE single point, with a search for lower electronic states, in the DFT code, 2 runs (96 atoms): 255 to 671 s each on 8 vCPUs (AMD EPYC, Intel Xeon).", "r²SCAN single point, with a search for lower electronic states, in the DFT code (156 atoms): 1,541 s on 16 vCPUs (Intel Xeon).", "r²SCAN single point, with a search for lower electronic states, in the DFT code, 9 runs (156 atoms): 47 to 373 s each on one H100.", "PBEsol single point, with a search for lower electronic states, in the DFT code, 3 runs (156 atoms): 26 to 53 s each on one H100.", "PBEsol single point, with a search for lower electronic states, in the DFT code, 2 runs (156 atoms): 25 to 37 s each on one H200.", "RPBE single point, with a search for lower electronic states, in the DFT code, 3 runs (156 atoms): 30 to 57 s each on one H100.", "RPBE single point, with a search for lower electronic states, in the DFT code, 2 runs (156 atoms): 28 to 47 s each on one H200.", "r²SCAN relaxation (156 atoms): 44 s on one H200.", "r²SCAN relaxation, in which at least one calculation stopped for want of memory, 3 runs: 1,154 to 2,330 s each on 16 vCPUs (AMD EPYC, Intel Xeon).", "r²SCAN relaxation, 7 runs (156 to 157 atoms): 55 to 79 s each on one H100.", "r²SCAN single point, with a search for lower electronic states, in the DFT code (156 atoms): 240 s on one H200."]}